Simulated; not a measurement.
{"title": "O dissolved in MoSi₂, between its sites and at its vacancies", "series": ["Light impurities in MoSi₂, at Mo vacancies", "Light impurities in MoSi₂, at Si vacancies", "Light impurities in MoSi₂, between the sites", "O in silicides, at vacancies", "O in silicides, between the sites"], "method": "Plane-wave PAW DFT in VASP 6.6.1, in a neutral periodic cell of the ideal crystal, of fixed size, with no spin–orbit coupling. The supercells have no spin, though PBEsol tested the guest's main structures for a moment. The learned potentials PET-MAD-S 1.6 and PET-OMAD-S 1.0 proposed structures and shaped the optimiser's steps, and give none of the values. r²SCAN relaxed them with quicker settings: a coarse 2×2×2 k-mesh, a smearing of 0.2 eV, a cutoff of 400 eV, and softer PAW datasets, some with fewer semicore shells. Those also gave the guest's force constants, by central differences with the host held still. Its final energies are single points at 500 eV, with the recommended or harder datasets, on a 4×4×4 mesh in the coarse mesh's density (Harris's energy), extrapolated from a smearing of 0.1 eV to none. For those each structure was given any symmetry that it had within 0.1 Å, and stretched to those datasets' lattice, which was relaxed at 800 eV. r²SCAN+rVV10, PBEsol and RPBE gave single points at those structures on the coarse mesh, stretched to each one's own lattice (for r²SCAN+rVV10 only to first order, by the pressure), and take r²SCAN's correction for the mesh and its force constants. Each relaxed its own gases and elements.", "search": "Each potential relaxed the guest from starts all over the crystal and within 2.8 Å of each vacancy, and shook the lowest forms. Forms with a neighbour of another element in the vacancy, and the guest at that neighbour's site, were also sought. r²SCAN screened the unlike low ones by single points, and relaxed the likeliest. A lower form can be missed, and the guest meets no other defect or guest. Twenty random cases were searched again, harder and from another seed but with the same potentials. They gave no lower interstitial, and one trap that was 0.04 eV lower. ", "definitions": "A solution energy is that of putting one guest atom in the crystal, in the lowest form found, and is positive where that costs energy. It's static unless it has the zero-point energies, of the guest and the gas alone. At a vacancy the guest may take the empty site or lie beside it, and the removed atom joins its own pure element (body-centred cubic Mo; diamond-cubic Si), so those energies are lower in a crystal that is poor in that element, and the sites are not for one equilibrium. A binding energy is that gained when an interstitial guest meets a vacancy that is already there. A solubility is the guests per host atom in equilibrium with 1 bar of each named gas, for an ideal gas and guests that don't meet. Above about −2 it only says how far the guest's activity must fall for the solution to be dilute, and any compound that the guest forms with the host would cap it. Values at a temperature count the guest's own harmonic vibrations and its equivalent places, but not the host's vibrations, expansion, melting or changes of phase, which can be worth a decade or two. A relaxation volume is the defect's swelling of the crystal at a fixed shape: the rise in the cell's pressure times its volume, over the bulk modulus for an even scaling of the perfect crystal. A free crystal's can differ much where the crystal is anisotropic or its atoms shift under pressure, and a small one even in sign. The strain energy is roughly what the even swelling would release, and hasn't been taken off.", "known_errors": "We found no sound measurement for this sort of guest and host, so these values are unchecked. In tests, a still finer mesh moved solution and binding energies by up to 0.07 eV (6%) in eight cases, harder datasets at 600 eV by up to 0.04 eV (1%) in six, and a self-consistent density moved five solution energies by up to 0.03 eV (1%). Seventeen metals' vacancies were within 3% of a second program's. The fine mesh's own correction can be 0.6 eV (20 to 60%), so the other methods, which borrow it, aren't wholly independent. The cell's size wasn't tested. Relaxation volumes come from the coarse mesh, and were up to 12% off for five interstitials, and probably about 20% for copper's vacancy, though one doubtful test gave 50%.", "doubts": ["Some of these results are doubtful; see the notes after them."], "host": {"name": "MoSi₂", "structure": "tetragonal MoSi₂ type", "space_group": "I4/mmm (139)", "r²SCAN lattice constants, Å": [3.204, 3.204, 7.823], "r²SCAN bulk modulus, under a uniform stretch with no relaxation, GPa": 222, "supercell": "192 sites, about 15 Å or more from their images", "formation energy, eV per atom": {"r²SCAN": -0.46, "r²SCAN+rVV10": -0.49, "PBEsol": -0.6, "RPBE": -0.47}, "r²SCAN mean Bader charges, e": {"Mo": 0.13, "Si": -0.07}}, "forms": {"as an interstitial": {"solution energy, eV": {"from O₂ gas": {"static": {"r²SCAN": 1.17, "r²SCAN+rVV10": 1.08, "PBEsol": 0.92, "RPBE": 1.44}, "with zero-point energies": {"r²SCAN": 1.22, "r²SCAN+rVV10": 1.13, "PBEsol": 0.97, "RPBE": 1.49}}, "from H₂O, leaving H₂": {"static": {"r²SCAN": 3.66, "r²SCAN+rVV10": 3.57, "PBEsol": 3.56, "RPBE": 3.8}, "with zero-point energies": {"r²SCAN": 3.46, "r²SCAN+rVV10": 3.36, "PBEsol": 3.36, "RPBE": 3.61}}}, "agreement": "r²SCAN, r²SCAN+rVV10, PBEsol and RPBE put the static solution energy from O₂ gas from 0.92 to 1.44 eV, a spread of 44% of r²SCAN's value.", "log₁₀ of the solubility in this form": {"under O₂": {"100 °C": {"r²SCAN": -21.0, "r²SCAN+rVV10": -19.7, "PBEsol": -17.6, "RPBE": -24.6}, "400 °C": {"r²SCAN": -13.8, "r²SCAN+rVV10": -13.1, "PBEsol": -11.9, "RPBE": -15.8}, "800 °C": {"r²SCAN": -10.3, "r²SCAN+rVV10": -9.9, "PBEsol": -9.2, "RPBE": -11.6}}, "under H₂O and H₂": {"100 °C": {"r²SCAN": -49.3, "r²SCAN+rVV10": -48.0, "PBEsol": -47.9, "RPBE": -51.4}, "400 °C": {"r²SCAN": -28.3, "r²SCAN+rVV10": -27.6, "PBEsol": -27.5, "RPBE": -29.5}, "800 °C": {"r²SCAN": -18.4, "r²SCAN+rVV10": -18.0, "PBEsol": -17.9, "RPBE": -19.1}}}, "r²SCAN's lowest form": {"form": "The guest lies 1.66 Å from the nearest site, which is one of Si.", "guest's nearest atoms' distances, Å": {"Si": [1.79, 1.79], "Mo": [2.05, 2.05]}, "guest's Bader charge, e": -1.64, "guest's Bader volume, Å³": 8.8, "quanta of the guest's vibrations, meV": [59, 62, 82], "relaxation volume, Å³": 10.5, "strain energy of the fixed cell, eV": 0.03, "atoms around the guest (x y z from it, Å)": "Si 0.00 1.72 -0.51; Si 0.00 -1.72 -0.51; Mo -1.80 0.00 0.97; Mo 1.80 0.00 0.97; Si 1.75 0.00 -1.84; Si -1.75 0.00 -1.84; Si 0.00 -1.57 2.22; Si 0.00 1.57 2.22; Mo 0.00 -1.59 -3.02; Mo 0.00 1.59 -3.02"}}, "at the Mo vacancy": {"lone vacancy's formation energy, eV": {"r²SCAN": 4.01, "r²SCAN+rVV10": 4.09, "PBEsol": 3.86, "RPBE": 3.62}, "solution energy, with the making of the vacancy, eV": {"from O₂ gas": {"static": {"r²SCAN": 1.76, "r²SCAN+rVV10": 1.73, "PBEsol": 1.68, "RPBE": 1.97}, "with zero-point energies": {"r²SCAN": 1.79, "r²SCAN+rVV10": 1.76, "PBEsol": 1.71, "RPBE": 2.01}}, "from H₂O, leaving H₂": {"static": {"r²SCAN": 4.25, "r²SCAN+rVV10": 4.21, "PBEsol": 4.32, "RPBE": 4.34}, "with zero-point energies": {"r²SCAN": 4.03, "r²SCAN+rVV10": 3.99, "PBEsol": 4.1, "RPBE": 4.13}}}, "binding energy, eV": {"static": {"r²SCAN": 3.42, "r²SCAN+rVV10": 3.44, "PBEsol": 3.11, "RPBE": 3.09}, "with zero-point energies": {"r²SCAN": 3.44, "r²SCAN+rVV10": 3.46, "PBEsol": 3.12, "RPBE": 3.11}}, "agreement": "r²SCAN, r²SCAN+rVV10, PBEsol and RPBE put the static binding energy from 3.09 to 3.44 eV, a spread of 10% of r²SCAN's value.", "log₁₀ of the vacancies per host atom that would trap half of the guests": {"100 °C": {"r²SCAN": -47.3, "r²SCAN+rVV10": -47.6, "PBEsol": -43.1, "RPBE": -42.9}, "400 °C": {"r²SCAN": -26.7, "r²SCAN+rVV10": -26.9, "PBEsol": -24.4, "RPBE": -24.2}, "800 °C": {"r²SCAN": -17.1, "r²SCAN+rVV10": -17.2, "PBEsol": -15.7, "RPBE": -15.6}}, "in r²SCAN": {"form": "The guest lies 1.28 Å from the nearest site, which is one of Mo. Site with no atom of its own within 0.7 Å: Mo (1.3 Å from the guest).", "guest's nearest atoms' distances, Å": {"Si": [1.69, 1.91, 1.91]}, "guest's Bader charge, e": -1.71, "guest's Bader volume, Å³": 11.3, "quanta of the guest's vibrations, meV": [41, 47, 78], "relaxation volume, Å³": 1.1, "strain energy of the fixed cell, eV": 0.0, "atoms around the guest (x y z from it, Å)": "Si 0.37 0.00 1.65; Si -1.18 1.50 0.00; Si -1.18 -1.50 0.00; Si 2.05 -1.69 0.04; Si 2.05 1.69 0.04; Si -2.83 0.00 1.38; Mo -2.90 0.00 -1.25; Si -1.22 -1.56 -2.49; Si -1.22 1.56 -2.49; Mo -1.25 -1.61 2.71; Mo -1.25 1.61 2.71; Mo 0.36 3.20 -1.23; Mo 0.36 -3.20 -1.23; Si 1.88 1.53 -2.46; Si 1.88 -1.53 -2.46; Si 0.33 -3.17 1.37; Si 0.33 3.17 1.37"}}, "at the Si vacancy": {"lone vacancy's formation energy, eV": {"r²SCAN": 2.37, "r²SCAN+rVV10": 2.5, "PBEsol": 2.59, "RPBE": 2.14}, "solution energy, with the making of the vacancy, eV": {"from O₂ gas": {"static": {"r²SCAN": 1.46, "r²SCAN+rVV10": 1.46, "PBEsol": 1.52, "RPBE": 1.62}, "with zero-point energies": {"r²SCAN": 1.48, "r²SCAN+rVV10": 1.48, "PBEsol": 1.55, "RPBE": 1.64}}, "from H₂O, leaving H₂": {"static": {"r²SCAN": 3.94, "r²SCAN+rVV10": 3.94, "PBEsol": 4.16, "RPBE": 3.98}, "with zero-point energies": {"r²SCAN": 3.71, "r²SCAN+rVV10": 3.72, "PBEsol": 3.93, "RPBE": 3.76}}}, "binding energy, eV": {"static": {"r²SCAN": 2.09, "r²SCAN+rVV10": 2.12, "PBEsol": 1.99, "RPBE": 1.96}, "with zero-point energies": {"r²SCAN": 2.11, "r²SCAN+rVV10": 2.15, "PBEsol": 2.02, "RPBE": 1.99}}, "agreement": "r²SCAN, r²SCAN+rVV10, PBEsol and RPBE put the static binding energy from 1.96 to 2.12 eV, a spread of 8% of r²SCAN's value.", "log₁₀ of the vacancies per host atom that would trap half of the guests": {"100 °C": {"r²SCAN": -29.2, "r²SCAN+rVV10": -29.7, "PBEsol": -27.9, "RPBE": -27.5}, "400 °C": {"r²SCAN": -16.5, "r²SCAN+rVV10": -16.8, "PBEsol": -15.8, "RPBE": -15.6}, "800 °C": {"r²SCAN": -10.7, "r²SCAN+rVV10": -10.9, "PBEsol": -10.2, "RPBE": -10.1}}, "in r²SCAN": {"form": "The guest lies 0.87 Å from the nearest site, which is one of Si. Site with no atom of its own within 0.7 Å: Si (0.9 Å from the guest).", "guest's nearest atoms' distances, Å": {"Si": [1.84, 1.84], "Mo": [2.1]}, "guest's Bader charge, e": -1.52, "guest's Bader volume, Å³": 10.6, "quanta of the guest's vibrations, meV": [44, 47, 59], "relaxation volume, Å³": 1.6, "strain energy of the fixed cell, eV": 0.0, "atoms around the guest (x y z from it, Å)": "Si -1.03 1.44 0.50; Si -1.03 -1.44 0.50; Mo 0.53 0.00 2.03; Si 2.12 -1.62 0.61; Si 2.12 1.62 0.61; Si -2.74 0.00 -0.77; Mo -1.20 -1.66 -2.09; Mo -1.20 1.66 -2.09; Si 0.46 3.12 -0.74; Si 0.46 -3.12 -0.74; Si 0.47 0.00 -3.22; Mo -2.72 0.00 1.89; Mo 2.12 -1.64 -2.05; Mo 2.12 1.64 -2.05"}}}, "notes_on_the_results": {"doubts": ["Vacancies' energies converge slowly with the cell's size in MoSi₂ and WSi₂. "]}, "run_times": ["a perfect crystal, relaxed in r²SCAN in VASP, 4 runs (1 to 3 atoms): 74 to 603 s each on 32 vCPUs (AMD EPYC, Intel Xeon).", "a perfect crystal, relaxed in PBEsol in VASP, 3 runs (1 to 3 atoms): 35 to 330 s each on 32 vCPUs (AMD EPYC).", "a perfect crystal, relaxed in RPBE in VASP, 3 runs (1 to 3 atoms): 33 to 336 s each on 32 vCPUs (AMD EPYC, Intel Xeon).", "a perfect crystal, relaxed in r²SCAN+rVV10 in VASP, 3 runs (1 to 3 atoms): 50 to 656 s each on 32 vCPUs (AMD EPYC).", "a reference gas, relaxed in r²SCAN in VASP, with its vibrations, 3 runs (2 to 3 atoms): 197 to 478 s each on 16 vCPUs (AMD EPYC).", "a reference gas, relaxed in PBEsol in VASP, with its vibrations, 3 runs (2 to 3 atoms): 195 to 297 s each on 16 vCPUs (AMD EPYC, Intel Xeon).", "a reference gas, relaxed in RPBE in VASP, with its vibrations, 3 runs (2 to 3 atoms): 90 to 297 s each on 16 vCPUs (AMD EPYC, Intel Xeon).", "a reference gas, relaxed in r²SCAN+rVV10 in VASP, with its vibrations, 3 runs (2 to 3 atoms): 550 to 1,077 s each on 16 vCPUs (AMD EPYC).", "single points in r²SCAN and r²SCAN+rVV10 in VASP, with Bader charges by critic2, and r²SCAN's levels on the fine mesh, 11 runs (191 to 193 atoms): 5,905 to 21,208 s each on 32 vCPUs (AMD EPYC, Intel Xeon).", "a PBEsol single point in VASP, on the coarse mesh, 11 runs (191 to 193 atoms): 1,618 to 2,923 s each on 16 vCPUs (AMD EPYC, Intel Xeon).", "a RPBE single point in VASP, on the coarse mesh, 11 runs (191 to 193 atoms): 1,769 to 3,538 s each on 16 vCPUs (AMD EPYC, Intel Xeon).", "a search for forms and paths with the learned potential PET-MAD-S 1.6, which only proposes structures (193 atoms): 4,795 s on 8 vCPUs (AMD EPYC).", "a search for forms and paths with the learned potential PET-OMAD-S 1.0, which only proposes structures (193 atoms): 2,179 s on 8 vCPUs (AMD EPYC).", "the choice of the next runs, with any further paths from the learned potential PET-MAD-S 1.6, 8 runs: 2 to 194 s each on 4 vCPUs (AMD EPYC).", "a r²SCAN single point in VASP, to screen a proposed structure, 23 runs (191 to 193 atoms): 1,496 to 3,628 s each on 16 vCPUs (AMD EPYC, Intel Xeon).", "a r²SCAN relaxation in VASP, with the guest's force constants, 7 runs (192 to 193 atoms): 6,406 to 16,803 s each on 32 vCPUs (AMD EPYC).", "a r²SCAN search for a saddle in VASP, with the guest's force constants and a descent to its ends, 6 runs (193 atoms): 9,458 to 24,489 s each on 32 vCPUs (AMD EPYC, Intel Xeon).", "a r²SCAN search for a saddle in VASP, from an elastic band, with the guest's force constants and a descent to its ends (193 atoms): 34,795 s on 32 vCPUs (Intel Xeon).", "PBEsol single points in VASP, with and without spin, 4 runs (192 to 193 atoms): 4,282 to 6,279 s each on 16 vCPUs (AMD EPYC, Intel Xeon).", "a search for single sites' forms with the learned potential PET-MAD-S 1.6, which only proposes structures, 2 runs (191 atoms): 573 to 1,244 s each on 4 vCPUs (AMD EPYC).", "a search for single sites' forms with the learned potential PET-OMat-S 1.0, which only proposes structures, 2 runs (191 atoms): 472 to 857 s each on 4 vCPUs (AMD EPYC).", "a r²SCAN relaxation in VASP, 2 runs (191 atoms): 2,771 to 3,642 s each on 32 vCPUs (Intel Xeon).", "a search for the guest's forms at a vacancy with the learned potential PET-MAD-S 1.6, which only proposes structures, 4 runs (192 atoms): 488 to 838 s each on 8 vCPUs (AMD EPYC).", "a search for the guest's forms at a vacancy with the learned potential PET-OMAD-S 1.0, which only proposes structures, 2 runs (192 atoms): 224 to 376 s each on 8 vCPUs (AMD EPYC)."]}